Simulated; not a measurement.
{"formula": "Rh2AuZn3", "space_group": "Cmmm", "property": "Bader charges", "method": {"name": "r²SCAN, with Bader's analysis of the density", "program": "our DFT code", "known_error": "In our tests on over 100 crystals, our DFT code's and VASP's mean charges of an element differed by 0.01 e in the median, and by about 0.3 e at most, in perchlorates, where our DFT code's match a calculation with all the electrons."}, "notes": ["A Bader charge is not an oxidation state: in a salt it's usually smaller, and in an alloy it also counts how the atoms share the space.", "Our own script averages the atoms' charges, and gives any maximum of the density on a bond between two like atoms of a non-metal or metalloid to those atoms.", "Electrons between the atoms, as in an electride, count as an atom's unless the density has a maximum there.", "The values leave out spin–orbit coupling."], "caution": "The crystal's structure or ground state is in some doubt; see the notes after the results.", "structure": {"cell": {"a": 4.2, "b": 12.633, "c": 3.153}, "sites": [["Rh", "4i", 0, 0.3384, 0], ["Au", "2a", 0, 0, 0], ["Zn", "2c", 0.5, 0, 0.5], ["Zn", "4j", 0, 0.1761, 0.5]], "relaxed_in": "r²SCAN", "starting_structure": "a guess, made by putting other elements into another crystal's structure, and relaxing or resizing it with learned potentials"}, "values": {"mean_charges_e": {"Rh": -0.49, "Au": -0.57, "Zn": 0.51}, "mean_basin_volumes_Å3": {"Rh": 16.6, "Au": 18.4, "Zn": 10.7}}, "ground_state": {"method": "r²SCAN", "program": "our DFT code", "energy_above_hull_meV_per_atom": 0, "magnetic_order": "none"}, "notes_on_the_results": {"notes": ["The remaining notes are on the crystal's structure and ground state.", "Learned potentials relaxed some other structures of this formula and put them higher, and DFT didn't calculate them, so one may still be lower."]}, "run_times": {"this_property": ["Our DFT code, r²SCAN single point with Bader charges (6 atoms, 1,080 k-points): 29 s on 4 vCPUs (AMD EPYC)."]}}